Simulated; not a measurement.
{"series": "NH₂ replaced by F, on GaN(0001), with NH₂ on three in four of the top Ga atoms and NH₃ on the rest", "what_changes": "the coverage", "about": "These values are gathered from the members' own records, and the series may have further members that aren't given here. A pair of members is compared in the methods that have both. The methods disagree on it if two put it in opposite orders, each by more than any stated margin, and it's otherwise too close to tell if one is within that margin. Signs are counted likewise. A percentage is null where the mean size is within the margin. Agreement between methods doesn't show that they're right.", "quantities": [{"quantity": "the mean energy of NH₂(surface) + HF(g) → F(surface) + NH₃(g), in eV", "methods_and_checks": ["r²SCAN+rVV10, on the lowest structures that a search on learned potentials and DFT's relaxations found. A mean or a change counts from the starting surface. RPBE, rev-vdW-DF2 and HSE06 are single points on the r²SCAN+rVV10 structures and lattice, and of those only rev-vdW-DF2 has dispersion. The cell keeps the untreated lattice, so a modified layer can be strained. Energies have no zero-point, thermal or spin–orbit terms, and none is a barrier. These values haven't been checked against measurements."], "members": [{"member": "1.0 per nm², or 1/12 for each (1×1) cell of the unreconstructed face", "note": "The added atoms lie on the surface, and break none of its back bonds.", "r²SCAN+rVV10": -1.29, "RPBE": -1.54, "rev-vdW-DF2": -1.25, "HSE06": -1.35}, {"member": "2.9 per nm², or 1/4 for each (1×1) cell of the unreconstructed face", "note": "The added atoms lie on the surface, and break none of its back bonds.", "r²SCAN+rVV10": -1.14, "RPBE": -1.38, "rev-vdW-DF2": -1.1, "HSE06": -1.21}, {"member": "5.7 per nm², or 1/2 for each (1×1) cell of the unreconstructed face", "note": "The added atoms lie on the surface, and break none of its back bonds.", "r²SCAN+rVV10": -1.02, "RPBE": -1.25, "rev-vdW-DF2": -0.97, "HSE06": -1.08}, {"member": "8.6 per nm², or 3/4 for each (1×1) cell of the unreconstructed face", "note": "The added atoms lie on the surface, and break none of its back bonds.", "r²SCAN+rVV10": -0.85, "RPBE": -1.06, "rev-vdW-DF2": -0.79, "HSE06": -0.9}], "agreement": {"margin": 0.03, "all methods": {"on_each_member's_sign": {"agree": 4, "disagree": 0}, "on_each_pair's_order": {"agree": 6, "disagree": 0}}, "RPBE against r²SCAN+rVV10": {"on_each_member's_sign": {"agree": 4, "disagree": 0}, "on_each_pair's_order": {"agree": 6, "disagree": 0}, "mean_difference": -0.233, "mean_absolute_difference_as_percent_of_the_mean_size": 21.6, "mean_absolute_difference_in_changes_between_members_as_percent_of_their_mean_size": 9.0}, "rev-vdW-DF2 against r²SCAN+rVV10": {"on_each_member's_sign": {"agree": 4, "disagree": 0}, "on_each_pair's_order": {"agree": 6, "disagree": 0}, "mean_difference": 0.0475, "mean_absolute_difference_as_percent_of_the_mean_size": 4.4, "mean_absolute_difference_in_changes_between_members_as_percent_of_their_mean_size": 4.9}, "HSE06 against r²SCAN+rVV10": {"on_each_member's_sign": {"agree": 4, "disagree": 0}, "on_each_pair's_order": {"agree": 6, "disagree": 0}, "mean_difference": -0.06, "mean_absolute_difference_as_percent_of_the_mean_size": 5.6, "mean_absolute_difference_in_changes_between_members_as_percent_of_their_mean_size": 4.2}}}, {"quantity": "the rise of the vacuum level over the slab's inside, in eV", "methods_and_checks": ["r²SCAN+rVV10, on the lowest structures that a search on learned potentials and DFT's relaxations found. A mean or a change counts from the starting surface. RPBE, rev-vdW-DF2 and HSE06 are single points on the r²SCAN+rVV10 structures and lattice, and of those only rev-vdW-DF2 has dispersion. The cell keeps the untreated lattice, so a modified layer can be strained. Energies have no zero-point, thermal or spin–orbit terms, and none is a barrier. These values haven't been checked against measurements."], "members": [{"member": "1.0 per nm², or 1/12 for each (1×1) cell of the unreconstructed face", "r²SCAN+rVV10": 0.2, "RPBE": 0.19, "rev-vdW-DF2": 0.19, "HSE06": 0.21}, {"member": "2.9 per nm², or 1/4 for each (1×1) cell of the unreconstructed face", "r²SCAN+rVV10": 0.47, "RPBE": 0.45, "rev-vdW-DF2": 0.44, "HSE06": 0.5}, {"member": "5.7 per nm², or 1/2 for each (1×1) cell of the unreconstructed face", "r²SCAN+rVV10": 1.03, "RPBE": 0.99, "rev-vdW-DF2": 0.98, "HSE06": 1.09}, {"member": "8.6 per nm², or 3/4 for each (1×1) cell of the unreconstructed face", "r²SCAN+rVV10": 2.01, "RPBE": 1.93, "rev-vdW-DF2": 1.93, "HSE06": 2.11}], "agreement": {"margin": 0.03, "all methods": {"on_each_member's_sign": {"agree": 4, "disagree": 0}, "on_each_pair's_order": {"agree": 6, "disagree": 0}}, "RPBE against r²SCAN+rVV10": {"on_each_member's_sign": {"agree": 4, "disagree": 0}, "on_each_pair's_order": {"agree": 6, "disagree": 0}, "mean_difference": -0.0375, "mean_absolute_difference_as_percent_of_the_mean_size": 4.0, "mean_absolute_difference_in_changes_between_members_as_percent_of_their_mean_size": 3.8}, "rev-vdW-DF2 against r²SCAN+rVV10": {"on_each_member's_sign": {"agree": 4, "disagree": 0}, "on_each_pair's_order": {"agree": 6, "disagree": 0}, "mean_difference": -0.0425, "mean_absolute_difference_as_percent_of_the_mean_size": 4.6, "mean_absolute_difference_in_changes_between_members_as_percent_of_their_mean_size": 3.8}, "HSE06 against r²SCAN+rVV10": {"on_each_member's_sign": {"agree": 4, "disagree": 0}, "on_each_pair's_order": {"agree": 6, "disagree": 0}, "mean_difference": 0.05, "mean_absolute_difference_as_percent_of_the_mean_size": 5.4, "mean_absolute_difference_in_changes_between_members_as_percent_of_their_mean_size": 5.0}}}, {"quantity": "the energy to take off GaF₃(g), in eV", "methods_and_checks": ["r²SCAN+rVV10. Each value is one local removal from the lowest structure that a search found, with ligands from within 5 Å. What stays behind was only relaxed, so a value is an upper bound, and can jump by several eV between members with the atom that was within reach and how well its hole heals. All the methods share those structures, so their agreement doesn't make such a jump a trend in etching. None has been checked against a measurement. RPBE, rev-vdW-DF2 and HSE06 are single points on the r²SCAN+rVV10 structures and lattice, and of those only rev-vdW-DF2 has dispersion. The cell keeps the untreated lattice, so a modified layer can be strained. Energies have no zero-point, thermal or spin–orbit terms, and none is a barrier."], "members": [{"member": "2.9 per nm², or 1/4 for each (1×1) cell of the unreconstructed face", "note": "Bonds cut: 4 Ga–N and 3 Ga–F. It had none of its 3 ligands, and took 3 from other atoms. With the rest in its lowest known form it would be 7.85 eV in r²SCAN+rVV10.", "r²SCAN+rVV10": 8.93, "RPBE": 6.68, "rev-vdW-DF2": 8.22, "HSE06": 7.98}, {"member": "5.7 per nm², or 1/2 for each (1×1) cell of the unreconstructed face", "note": "Bonds cut: 3 Ga–N and 2 Ga–F. It had 1 of its 3 ligands, and took 2 from other atoms.", "r²SCAN+rVV10": 8.25, "RPBE": 6.14, "rev-vdW-DF2": 7.55, "HSE06": 7.3}, {"member": "8.6 per nm², or 3/4 for each (1×1) cell of the unreconstructed face", "note": "Bonds cut: 3 Ga–N and 2 Ga–F. It had 1 of its 3 ligands, and took 2 from other atoms.", "r²SCAN+rVV10": 7.28, "RPBE": 5.33, "rev-vdW-DF2": 6.6, "HSE06": 6.36}], "agreement": {"margin": 0.03, "all methods": {"on_each_member's_sign": {"agree": 3, "disagree": 0}, "on_each_pair's_order": {"agree": 3, "disagree": 0}}, "RPBE against r²SCAN+rVV10": {"on_each_member's_sign": {"agree": 3, "disagree": 0}, "on_each_pair's_order": {"agree": 3, "disagree": 0}, "mean_difference": -2.1, "mean_absolute_difference_as_percent_of_the_mean_size": 25.8, "mean_absolute_difference_in_changes_between_members_as_percent_of_their_mean_size": 18.2}, "rev-vdW-DF2 against r²SCAN+rVV10": {"on_each_member's_sign": {"agree": 3, "disagree": 0}, "on_each_pair's_order": {"agree": 3, "disagree": 0}, "mean_difference": -0.697, "mean_absolute_difference_as_percent_of_the_mean_size": 8.5, "mean_absolute_difference_in_changes_between_members_as_percent_of_their_mean_size": 1.8}, "HSE06 against r²SCAN+rVV10": {"on_each_member's_sign": {"agree": 3, "disagree": 0}, "on_each_pair's_order": {"agree": 3, "disagree": 0}, "mean_difference": -0.94, "mean_absolute_difference_as_percent_of_the_mean_size": 11.5, "mean_absolute_difference_in_changes_between_members_as_percent_of_their_mean_size": 1.8}}}]}